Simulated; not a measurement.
{"title": "Ordered monolayers of R–PO(OH)₂ (R = butyl) on bare tetragonal W₂N(001), of the β-Mo₂N type, with an N-rich top layer", "method": "Plane-wave PAW DFT in VASP 6.6.1, at 0 K with no vibrations. rev-vdW-DF2 relaxed the structures, and r²SCAN+rVV10, optB88-vdW and BEEF-vdW are single points on those. The three vdW-DFs use VASP's recommended PAW datasets at 500 eV, and r²SCAN+rVV10 harder ones at 600 eV. The single points have real-space projectors, a dipole correction and on a metal a finer mesh of k-points than the relaxations. Smearing is Gaussian, of 0.15 eV on a metal and otherwise 0.03, and energies are extrapolated to none. At each density, rigid molecules with extended chains were packed from random starts, the learned potential PET-MAD-S with D3 relaxed and varied the best of those, and DFT relaxed the lowest few. The free molecule is the lowest of up to four conformers, with its chain extended. A second search on the potential began from the lowest arrangements of the heads and their protons that it had found with ethyl tails.", "known_errors": "This kind of calculation missed our marks against measured monolayers, each of which was compared at its measured density, or else at the one with the lowest energy per molecule. For 33 layers the change of work function was off by 0.5 to 0.6 eV (69 to 87%, by the functional), mostly too negative, which is about as poor as guessing one value. Only 8 of those were measured from a clean face, and there rev-vdW-DF2 was off by 0.4 eV (56%). The tilts of 22 were off by 23° (109%), mostly too large. The thicknesses of 13 were off by 18%, and the densities of 18 by 19%, both mostly too small. The energies are unchecked. A second, harder search of 55 random layers found a packing over 0.1 eV lower for 3 of them, by up to 0.3 eV (16%). It moved their changes of work function, which depend strongly on the packing, by about 0.14 eV (12%) on average, and by up to 1.6 eV. Finer k-points moved 16 layers' energies by at most 0.02 eV (0.3% on average). The layer is a perfect crystal with at most three molecules in its cell, on a flat face. So small a cell can space the heads unevenly, which overstates a layer's crowding. A real layer has disordered chains, domains and pinholes, and may rebuild the face, as thiolates do on Cu, Ag and Au by binding adatoms. The search started from the stated form of the head, with acidic protons free to move, so another form may be lower. No barrier to forming the layer, or to its falling apart, was calculated. The energies leave out the entropy that a gas loses on binding, and any solvent, so they don't by themselves say which density forms. ", "face": {"name": "bare tetragonal W₂N(001), of the β-Mo₂N type, with an N-rich top layer", "made": "The slab was cut from the bulk crystal, with 4 atomic layers. The lowest 2 are held at the bulk's places. A wide search with a learned potential then found this form, in which the second layer's N have moved up into the top one. In rev-vdW-DF2, in our DFT code and a larger cell, it's 2.9 eV per nm² lower than the relaxed cut. It keeps the lattice constants of r²SCAN+rVV10, and was relaxed again in each layer's own cell.", "caveat": "This ordered crystal is a model of the cubic phase, whose N atoms are disordered. In r²SCAN+rVV10 this slab can have weak magnetic moments, which may be an artefact of the functional. The values here are with no spin. A layer may bind the face as it was cut so much more strongly as to undo this form, which the search didn't try."}, "molecule": {"formula": "C₄H₁₁O₃P", "smiles": "OP(=O)(O)CCCC", "R": "butyl"}, "equation": "R–PO(OH)₂ → RPO₃H* + ½ H₂", "notation": "* marks what is on the face, and a negative energy is downhill from the clean face and the gas. A tilt is from the face's normal, and the thickness runs from the clean face's highest atom to each molecule's highest, both other than H, and is averaged over the cell's molecules. The change of work function is that of the vacuum level over the face, against that under the slab.", "layers": [{"molecules_per_nm²": 3.64, "area_per_molecule_Å²": 27.5, "molecules_in_the_cell": 2, "k_points": "5×7", "energy_of_the_equation_per_molecule_eV": {"rev-vdW-DF2": -3.49, "r²SCAN+rVV10": -3.84, "optB88-vdW": -3.69, "BEEF-vdW": -2.98}, "energy_per_area_in_rev-vdW-DF2_eV_per_nm²": -12.7, "change_of_work_function_eV": {"rev-vdW-DF2": -0.87, "r²SCAN+rVV10": -0.69, "optB88-vdW": -0.83, "BEEF-vdW": -0.75}, "work_function_of_the_clean_slab_eV": {"rev-vdW-DF2": 4.01, "r²SCAN+rVV10": 3.65, "optB88-vdW": 4.02, "BEEF-vdW": 3.97}, "tilt_of_each_tail_degrees": [32, 48], "thickness_Å": 7.0, "gauche_bonds_within_the_cell's_tails": 0, "each_molecule's_bonds_to_the_face_Å": ["O–W 2.13, O–W 2.20", "O–W 2.11, O–W 2.20"], "packings_relaxed_with_the_potential": 236, "DFT's_other_packings_above_it_eV_per_molecule": [0.08, 0.19, 0.2]}], "structure_of_one_layer": {"molecules_per_nm²": 3.64, "cell_Å": [[-3.026, 9.077, 0.0], [-6.051, 0.0, 0.0], [0.0, 0.0, 36.0]], "atoms_Å": ["W -6.05 3.03 1.00 held", "N -1.51 1.51 1.14 held", "W 0.00 0.00 1.29 held", "W -4.54 1.51 2.96 held", "N -3.03 0.00 3.10 held", "W -7.56 7.56 3.25 held", "W -6.07 -0.01 5.10", "W -2.99 6.04 5.18", "W -7.55 7.67 7.04", "W -4.51 7.44 7.02", "N -3.07 3.03 7.20", "N -2.90 6.01 7.27", "W -3.03 -0.00 1.00 held", "N -7.56 7.56 1.14 held", "W -6.05 6.05 1.29 held", "W -4.54 7.56 2.96 held", "N -3.03 6.05 3.10 held", "W -4.54 4.54 3.25 held", "W -6.07 6.05 5.09", "W -5.99 2.99 5.17", "W -4.56 4.60 7.03", "W -7.52 4.44 6.98", "N -6.15 0.00 7.17", "N -5.99 2.99 7.30", "W -3.03 6.05 1.00 held", "N -4.54 4.54 1.14 held", "W -3.03 3.03 1.29 held", "W -1.51 4.54 2.96 held", "N -6.05 3.03 3.10 held", "W -1.51 1.51 3.25 held", "W -3.02 3.02 5.10", "W -2.98 -0.04 5.18", "W -1.52 1.59 7.00", "W -4.51 1.42 7.03", "N -6.15 6.05 7.16", "N -5.92 9.07 7.28", "O -7.59 10.42 9.15", "P -7.27 9.18 9.99", "O -5.76 9.15 10.47", "O -7.57 7.84 9.24", "C -8.25 9.32 11.49", "C -8.03 8.25 12.56", "C -9.00 8.39 13.74", "C -8.89 7.23 14.73", "H -8.25 6.60 9.91", "H -9.31 9.35 11.17", "H -8.02 10.33 11.88", "H -6.99 8.30 12.93", "H -8.16 7.25 12.12", "H -10.03 8.46 13.35", "H -8.81 9.34 14.27", "H -9.59 7.34 15.57", "H -9.12 6.27 14.23", "H -7.87 7.14 15.14", "O -2.72 5.84 10.34", "P -4.25 5.91 9.94", "O -4.66 4.68 9.14", "O -4.51 7.27 9.22", "C -5.23 5.89 11.45", "C -5.31 4.53 12.14", "C -6.33 4.55 13.29", "C -6.52 3.19 13.94", "H -5.22 8.44 9.96", "H -6.24 6.21 11.14", "H -4.84 6.67 12.13", "H -4.32 4.22 12.51", "H -5.62 3.77 11.39", "H -7.29 4.91 12.89", "H -6.00 5.30 14.05", "H -7.23 3.24 14.78", "H -6.91 2.46 13.21", "H -5.56 2.79 14.33"]}, "run_times": ["rev-vdW-DF2 relaxation of a molecule in VASP, with the learned potential PET-MAD-S choosing the steps, 4 runs (19 atoms): 325 to 1,616 s each on 32 vCPUs (AMD EPYC).", "single points of a molecule in VASP, in rev-vdW-DF2, optB88-vdW, BEEF-vdW (19 atoms): 177 s on 32 vCPUs (Intel Xeon).", "single points of a molecule in VASP, in r²SCAN+rVV10 (19 atoms): 283 s on 32 vCPUs (AMD EPYC).", "rev-vdW-DF2 relaxation of a molecule in VASP, with the learned potential PET-MAD-S choosing the steps (2 atoms): 160 s on 8 vCPUs (AMD EPYC).", "single points of a molecule in VASP, in rev-vdW-DF2, optB88-vdW, BEEF-vdW (2 atoms): 206 s on 8 vCPUs (AMD EPYC).", "single points of a molecule in VASP, in r²SCAN+rVV10 (2 atoms): 183 s on 8 vCPUs (AMD EPYC).", "search over packings with the learned potential PET-MAD-S and D3, 6 runs (60 to 72 atoms): 462 to 915 s each on 32 vCPUs (AMD EPYC, Intel Xeon).", "rev-vdW-DF2 relaxation in VASP, with the learned potential PET-MAD-S choosing the steps, 4 runs (72 atoms): 1,694 to 3,981 s each on 32 vCPUs (AMD EPYC, Intel Xeon).", "rev-vdW-DF2 relaxation in VASP, with the learned potential PET-MAD-S choosing the steps, 2 runs (36 atoms): 3,452 to 4,559 s each on 16 vCPUs (AMD EPYC, Intel Xeon).", "single points in VASP, in rev-vdW-DF2, optB88-vdW, BEEF-vdW (72 atoms): 2,585 s on 32 vCPUs (Intel Xeon).", "single points in VASP, in r²SCAN+rVV10, 2 runs (36 to 72 atoms): 2,392 to 4,383 s each on 32 vCPUs (AMD EPYC, Intel Xeon).", "single points in VASP, in rev-vdW-DF2, with spin (72 atoms): 1,102 s on 32 vCPUs (AMD EPYC).", "single points in VASP, in rev-vdW-DF2, optB88-vdW, BEEF-vdW (36 atoms): 2,963 s on 16 vCPUs (Intel Xeon)."]}